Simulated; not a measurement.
{"material": "P4₂/mnm RuO₂(100) on I4/mmm Ba₂ZnN₂(001)", "family": "metals on semiconductors and insulators", "design": {"substrate": "Ba2ZnN2", "film": "RuO2", "fit": 1}, "method": "One abrupt interface between two stoichiometric slabs in vacuum, at 0 K, with the film strained to the substrate. Indices are on the axes of each space group's standard setting. Each crystal was relaxed beforehand in r²SCAN+rVV10 in VASP. The learned potential PET-MAD ranked its faces and endings, and with D3 chose the arrangement, and but for magnetic metals and some other magnets set the film's thinning and inner displacements and each slab's far face, which DFT holds as they are. r²SCAN+rVV10 in our DFT code (PAW, 480 eV, dipole correction) relaxed up to 6 Å on each side of the interface, and the same atoms of each slab alone, for up to three pairs of endings. The values are those of the pair with the highest work of separation less the cost of its two cuts, which is the potential's less what the bare slabs gain in DFT. Band edges are those of the unstrained bulk crystals in HSE06, plus any spin–orbit shift from r²SCAN in VASP, lined up by the atoms' potentials in each slab's middle, and followed to the interface along any field there.", "check_against_measurements": {"summary": "The barriers were compared with published measurements on 249 pairs, whatever face was measured and with a pair's two barriers related by its measured gap, and were 0.45 eV off for electrons and 0.53 for holes (root mean square), with the largest misses on wide gaps. Their differences between two substrates under one metal beat predicting none, though for electrons only narrowly without the gaps of over 5 eV, but those between two metals on one substrate didn't: they were 0.44 eV off against 0.38, though 70% of those measured at 0.2 eV or more had the right sign. The works were compared with those of 62 pairs, mostly from liquid drops on ceramics or glass and then raised by 28% (the median by which the solid metals' calculated surface energies exceed their liquids' measured surface tensions), and were 0.76 J/m² too high on average, most of all on nitrides, SiC and diamond, and their differences were worse than predicting none (1.04 against 0.54 J/m²). The dipole is unchecked. Where two metals' barriers were calculated to differ by 0.65 eV or more, the measured difference was typically a third of that, so a ranking of metals is the calculation's, and may not hold in real contacts. The 25 electron barriers that were calculated at 0.6 eV or less, with 1.5 eV or more for holes, were 0.5 eV too low on average. About a fifth of the library was added after this comparison: most of its magnets, ordered alloys and semimetals, every crystal of over 24 atoms, and those with Pr, Nd or a noble gas. Eleven electron barriers with those metals, seven of them Cr's, were then 0.77 eV off, or 0.43 without Cr on BN, which was 2.2 eV too low. Three more were stopped unfinished.", "properties": {"electron barrier": {"bar": "missed, with an error in a change of substrate of 0.63 eV, against a bar of 0.40 and 1.31 for predicting no change", "least_change_taken_as_resolved": "0.65 eV"}, "hole barrier": {"bar": "missed, with an error in a change of substrate of 0.80 eV, against a bar of 0.40 and 1.71 for predicting no change", "least_change_taken_as_resolved": "0.8 eV"}}, "failed": {"a barrier's change between two metals on one substrate": "an error of 0.44 eV, against a bar of 0.40 and 0.38 for predicting no change", "work of separation": "an error in a change of 1.04 J/m², against a bar of 0.45 and 0.54 for predicting no change"}}, "known_limit": "Against measurements of liquid metals on crystals with a gap, this method's works of separation did worse than predicting no change. They are those of ideal, clean faces, and can be many times the measured ones, above all on diamond, SiC and nitrides. Our DFT code often warns that a k-mesh, which is shifted off Γ, lacks the crystal's symmetry. For 107 bulk crystals with that warning, the HSE06 gaps were within 0.1 eV of VASP's. Its effect on the slabs is untested.", "warnings": ["Nothing tests how far the two crystals would react in time, or whether this interface could be grown. Other faces, endings or oxygen contents can give very different values."], "caution": "Some of these results are doubtful; see the notes after them.", "substrate": {"formula": "Ba2ZnN2", "space_group": "I4/mmm", "lattice_lengths_A": [4.146, 4.146, 12.914], "face": "(001)", "cells_in_the_ending": 1, "outer_planes_before_relaxing": "BaN, Zn at 2.0 Å", "on_the_relaxed_bare_face": "each element's outermost atom lies at a depth of 0.0 Å for Ba, 0.3 Å for N and 2.1 Å for Zn", "hse06_gap_eV": 1.18, "r2scan_rvv10_gap_without_spin_orbit_coupling_eV": 0.67, "spin_orbit_coupling_included": true, "bare_ionisation_energy_eV": 1.94, "bare_electron_affinity_eV": 0.76}, "film": {"formula": "RuO2", "space_group": "P4_2/mnm", "lattice_lengths_A": [4.469, 4.469, 3.11], "face": "(100)", "cells_in_the_ending": 1, "outer_planes_before_relaxing": "O, Ru at 0.9 Å, O at 1.7 Å, O at 2.2 Å", "on_the_relaxed_bare_face": "each element's outermost atom lies at a depth of 0.0 Å for O and 1.0 Å for Ru", "note": "The lattice lengths are the unstrained crystal's, and the bare levels the strained film's.", "bare_work_function_eV": 5.79}, "fit": "6 cells of RuO₂(100) on 5 of Ba₂ZnN₂(001), with [001] along [2-10], in 85.9 Å² and 208 atoms; the film is strained by +3.7% and −0.7% in the plane and −3.1% along its normal", "values": {"electron_barrier_eV": 0.96, "hole_barrier_eV": 0.22, "work_of_separation_J_per_m2": 1.26, "shortest_distance_across_A": 2.54, "interface_dipole_eV": 4.07}, "standard_errors": {"electron_barrier_eV": 0.2, "hole_barrier_eV": 0.2, "interface_dipole_eV": 0.2}, "definitions": {"electron_barrier_eV": "The substrate's conduction edge less the Fermi level.", "hole_barrier_eV": "The Fermi level less the substrate's valence edge.", "work_of_separation_J_per_m2": "The energy to part the interface into two relaxed slabs, with the film still strained.", "shortest_distance_across_A": "The shortest distance between an atom of the substrate and one of the film.", "interface_dipole_eV": "How far joining raises the film's levels against the substrate's, from where a common vacuum level puts them.", "standard_errors": "Rough allowances for tied endings, a field in a slab, charge in r²SCAN's bands or a semimetal's gap on the k-mesh. They aren't statistical, and leave out the method's own error."}, "search": ["the learned potential PET-MAD, with D3's dispersion, relaxed 32 placings, and has a work of separation of 1.22 J/m² for this one", "Ba₂ZnN₂ ends, before relaxing and in one cell of its face, in BaN, Zn at 2.0 Å", "RuO₂ ends, before relaxing and in one cell of its face, in O, Ru at 0.9 Å, O at 1.7 Å, O at 2.2 Å"], "other_endings": [], "bonding": "shortest distance across 2.54 Å (O–Ba, the film's atom first); contacts within 1.17 times their covalent radii and 0.7 Å of both atoms' shortest: O–Ba 10.5 per nm² at 2.54–3.19 Å", "structure": {"cell_A": [[4.146, 8.292, 0.0], [-8.292, 4.146, 0.0], [0.0, 0.0, 53.76]], "symbols": "Ba N Zn N Ba Ba N Zn N Ba Ba N Zn N Ba Ba N Zn N Ba Ba N Zn N Ba Ba N Zn N Ba Ba N Zn N Ba Ba N Zn N Ba Ba N Zn N Ba Ba N Zn N Ba Ba N Zn N Ba Ba N Zn N Ba Ba N Zn N Ba Ba N Zn N Ba Ba N Zn N Ba Ba N Zn N Ba Ba N Zn N Ba Ba N Zn N Ba Ba N Zn N Ba Ba N Zn N Ba O Ru O O Ru O O Ru O O Ru O O Ru O O Ru O O Ru O O Ru O O Ru O O Ru O O Ru O O Ru O O Ru O O Ru O O Ru O O Ru O O Ru O O Ru O O Ru O O Ru O O Ru O O Ru O O Ru O O Ru O O Ru O O Ru O O Ru O O Ru O O Ru O O Ru O O Ru O O Ru O O Ru O O Ru O O Ru O O Ru O", "substrate_atoms": 100, "positions_from_the_learned_potential_A": [[-4.14, 4.14, 7.42], [-2.06, 6.22, 7.81], [-2.07, 6.22, 9.62], [-2.08, 6.22, 11.43], [-0.0, 8.29, 11.57], [-2.07, 6.22, 14.01], [-0.0, 8.29, 14.19], [-4.15, 4.15, 16.01], [-4.15, 4.15, 17.84], [-2.07, 6.22, 18.02], [-4.15, 4.15, 20.47], [-2.07, 6.22, 20.65], [-2.07, 6.22, 22.47], [-2.07, 6.22, 24.3], [-0.0, 8.29, 24.48], [-2.1, 6.21, 26.96], [0.13, 8.26, 26.97], [-4.27, 4.24, 28.8], [-0.85, 8.54, 30.39], [-2.15, 6.11, 31.22], [-4.14, 8.29, 7.42], [-2.06, 10.36, 7.81], [-2.07, 10.36, 9.62], [-2.08, 10.37, 11.43], [-4.15, 4.14, 11.57], [-2.07, 10.36, 14.01], [-4.15, 4.15, 14.19], [-4.15, 8.29, 16.01], [-4.15, 8.29, 17.84], [-2.07, 10.36, 18.02], [-4.15, 8.29, 20.47], [-2.07, 10.36, 20.65], [-2.07, 10.36, 22.47], [-2.07, 10.36, 24.3], [-4.15, 4.15, 24.48], [-2.11, 10.39, 26.97], [-4.05, 4.12, 26.99], [-4.21, 8.32, 28.8], [-4.72, 4.44, 30.5], [-2.23, 10.66, 31.17], [-8.28, 4.14, 7.42], [-6.21, 6.22, 7.81], [-6.22, 6.22, 9.62], [-6.22, 6.22, 11.43], [-4.15, 8.29, 11.57], [-6.22, 6.22, 14.01], [-4.15, 8.29, 14.19], [0.0, 0.0, 16.01], [0.0, 0.0, 17.84], [-6.22, 6.22, 18.02], [-8.29, 4.15, 20.47], [-6.22, 6.22, 20.65], [-6.22, 6.22, 22.47], [-6.22, 6.22, 24.3], [-4.15, 8.29, 24.48], [-6.25, 6.23, 26.99], [-4.03, 8.29, 26.99], [4.0, 8.25, 28.85], [-4.63, 8.4, 30.52], [-6.37, 6.38, 31.29], [0.01, 4.14, 7.42], [2.08, 6.22, 7.81], [2.08, 6.22, 9.62], [2.07, 6.22, 11.43], [4.14, 8.29, 11.57], [2.07, 6.22, 14.01], [4.15, 8.29, 14.19], [-0.0, 4.15, 16.01], [-0.0, 4.15, 17.84], [2.07, 6.22, 18.02], [0.0, 4.15, 20.47], [2.07, 6.22, 20.65], [2.07, 6.22, 22.47], [2.07, 6.22, 24.3], [4.15, 8.29, 24.48], [2.04, 6.21, 27.05], [-8.19, 4.17, 27.04], [-0.19, 4.07, 28.79], [3.6, 8.1, 30.57], [2.43, 6.08, 31.8], [0.01, 8.29, 7.42], [-2.06, 2.07, 7.81], [-2.07, 2.07, 9.62], [-2.08, 2.08, 11.43], [-0.0, 4.14, 11.57], [-2.07, 2.07, 14.01], [-0.0, 4.15, 14.19], [-0.0, 8.29, 16.01], [-0.0, 8.29, 17.84], [-2.07, 2.07, 18.02], [0.0, 8.29, 20.47], [-2.07, 2.07, 20.65], [-2.07, 2.07, 22.47], [-2.07, 2.07, 24.3], [-0.0, 4.15, 24.48], [-2.1, 2.06, 26.96], [0.12, 4.17, 27.0], [-0.24, 8.32, 28.75], [-0.75, 3.89, 30.46], [-2.39, 1.81, 31.13], [-3.75, 5.28, 46.34], [-3.97, 3.66, 45.38], [-2.41, 4.61, 44.52], [-5.21, 4.28, 44.1], [-5.28, 6.05, 43.19], [-2.59, 2.97, 42.3], [-3.97, 5.39, 41.91], [-3.9, 3.63, 41.02], [-2.46, 4.65, 40.11], [-5.23, 4.3, 39.76], [-5.29, 6.05, 38.85], [-2.58, 2.97, 37.95], [-3.96, 5.39, 37.58], [-3.9, 3.63, 36.68], [-2.47, 4.65, 35.72], [-5.22, 4.27, 35.42], [-5.36, 6.05, 34.57], [-2.3, 2.84, 33.48], [0.39, 3.21, 46.34], [0.17, 1.59, 45.38], [-6.55, 6.68, 44.52], [-1.07, 2.21, 44.1], [-1.14, 3.97, 43.19], [-6.74, 5.05, 42.3], [0.17, 3.32, 41.91], [0.24, 1.56, 41.02], [-6.61, 6.72, 40.11], [-1.08, 2.22, 39.76], [-1.14, 3.98, 38.85], [-6.73, 5.05, 37.95], [0.18, 3.33, 37.58], [0.23, 1.57, 36.7], [-6.64, 6.73, 35.73], [-1.07, 2.24, 35.42], [-1.17, 4.03, 34.53], [-6.44, 4.85, 33.45], [-0.99, 10.81, 46.34], [-1.21, 9.19, 45.38], [0.36, 10.14, 44.52], [-2.45, 9.81, 44.1], [-2.52, 11.57, 43.19], [0.17, 8.5, 42.3], [-1.21, 10.92, 41.91], [-1.14, 9.16, 41.02], [0.3, 10.18, 40.11], [-2.46, 9.82, 39.76], [-2.52, 11.58, 38.86], [0.18, 8.5, 37.95], [-1.2, 10.92, 37.59], [-1.15, 9.16, 36.68], [0.27, 10.17, 35.71], [-2.45, 9.8, 35.39], [-2.57, 11.59, 34.59], [0.69, 8.31, 33.36], [3.16, 8.74, 46.34], [2.94, 7.12, 45.38], [-3.79, 12.21, 44.52], [1.7, 7.74, 44.1], [1.63, 9.5, 43.19], [-3.97, 10.57, 42.3], [2.94, 8.85, 41.91], [3.01, 7.08, 41.02], [-3.85, 12.25, 40.11], [1.68, 7.75, 39.76], [1.62, 9.51, 38.86], [-3.96, 10.57, 37.96], [2.95, 8.85, 37.6], [3.02, 7.09, 36.71], [-3.88, 12.26, 35.74], [1.72, 7.74, 35.45], [1.61, 9.52, 34.58], [-3.71, 10.43, 33.44], [-2.37, 8.05, 46.34], [-2.59, 6.43, 45.38], [-1.03, 7.37, 44.52], [-3.83, 7.05, 44.1], [-3.9, 8.81, 43.19], [-1.21, 5.74, 42.3], [-2.59, 8.16, 41.91], [-2.52, 6.39, 41.02], [-1.08, 7.41, 40.11], [-3.85, 7.06, 39.76], [-3.9, 8.81, 38.85], [-1.21, 5.74, 37.94], [-2.6, 8.15, 37.57], [-2.52, 6.39, 36.67], [-1.11, 7.43, 35.71], [-3.83, 7.03, 35.37], [-3.97, 8.81, 34.54], [-0.9, 5.66, 33.46], [1.77, 5.97, 46.34], [1.55, 4.35, 45.38], [-5.17, 9.44, 44.52], [0.32, 4.98, 44.1], [0.25, 6.74, 43.19], [-5.35, 7.81, 42.3], [1.55, 6.08, 41.91], [1.62, 4.32, 41.02], [-5.23, 9.49, 40.11], [0.3, 4.99, 39.76], [0.24, 6.75, 38.85], [-5.35, 7.81, 37.95], [1.57, 6.08, 37.6], [1.62, 4.34, 36.68], [-5.24, 9.49, 35.73], [0.33, 5.02, 35.38], [0.23, 6.82, 34.55], [-5.16, 7.67, 33.46]], "relaxed_positions_A": [[-4.14, 4.14, 7.42], [-2.06, 6.22, 7.81], [-2.07, 6.22, 9.62], [-2.08, 6.22, 11.43], [-0.0, 8.29, 11.57], [-2.07, 6.22, 14.01], [0.0, 8.29, 14.19], [-4.15, 4.15, 16.01], [-4.15, 4.15, 17.84], [-2.07, 6.22, 18.02], [-4.15, 4.15, 20.47], [-2.07, 6.22, 20.65], [-2.07, 6.22, 22.47], [-2.07, 6.22, 24.3], [0.0, 8.29, 24.48], [-2.08, 6.21, 26.96], [0.06, 8.26, 27.02], [-4.24, 4.22, 28.85], [-0.69, 8.55, 30.5], [-2.13, 6.21, 31.27], [-4.14, 8.29, 7.42], [-2.06, 10.36, 7.81], [-2.07, 10.36, 9.62], [-2.08, 10.37, 11.43], [-4.15, 4.14, 11.57], [-2.07, 10.36, 14.01], [-4.15, 4.15, 14.19], [-4.15, 8.29, 16.01], [-4.15, 8.29, 17.84], [-2.07, 10.36, 18.02], [-4.15, 8.29, 20.47], [-2.07, 10.36, 20.65], [-2.07, 10.36, 22.47], [-2.07, 10.36, 24.3], [-4.15, 4.15, 24.48], [-2.1, 10.39, 26.97], [-4.12, 4.13, 27.04], [-4.18, 8.32, 28.86], [-4.46, 4.32, 30.61], [-2.26, 10.65, 31.2], [-8.28, 4.14, 7.42], [-6.21, 6.22, 7.81], [-6.22, 6.22, 9.62], [-6.22, 6.22, 11.43], [-4.15, 8.29, 11.57], [-6.22, 6.22, 14.01], [-4.15, 8.29, 14.19], [0.0, 0.0, 16.01], [0.0, 0.0, 17.84], [-6.22, 6.22, 18.02], [-8.29, 4.15, 20.47], [-6.22, 6.22, 20.65], [-6.22, 6.22, 22.47], [-6.22, 6.22, 24.3], [-4.15, 8.29, 24.48], [-6.24, 6.23, 26.98], [-4.1, 8.28, 27.04], [4.0, 8.29, 28.87], [-4.36, 8.41, 30.62], [-6.35, 6.4, 31.3], [0.01, 4.14, 7.42], [2.08, 6.22, 7.81], [2.08, 6.22, 9.62], [2.07, 6.22, 11.43], [4.14, 8.29, 11.57], [2.07, 6.22, 14.01], [4.15, 8.29, 14.19], [0.0, 4.15, 16.01], [0.0, 4.15, 17.84], [2.07, 6.22, 18.02], [0.0, 4.15, 20.47], [2.07, 6.22, 20.65], [2.07, 6.22, 22.47], [2.07, 6.22, 24.3], [4.15, 8.29, 24.48], [2.04, 6.22, 27.05], [-8.26, 4.18, 27.05], [-0.11, 4.1, 28.88], [3.7, 8.17, 30.62], [2.39, 6.15, 31.77], [0.01, 8.29, 7.42], [-2.06, 2.07, 7.81], [-2.07, 2.07, 9.62], [-2.08, 2.08, 11.43], [-0.0, 4.14, 11.57], [-2.07, 2.07, 14.01], [0.0, 4.15, 14.19], [0.0, 8.29, 16.01], [0.0, 8.29, 17.84], [-2.07, 2.07, 18.02], [0.0, 8.29, 20.47], [-2.07, 2.07, 20.65], [-2.07, 2.07, 22.47], [-2.07, 2.07, 24.3], [0.0, 4.15, 24.48], [-2.09, 2.07, 26.96], [0.02, 4.15, 27.06], [-0.2, 8.33, 28.82], [-0.36, 3.94, 30.64], [-2.39, 1.97, 31.12], [-3.75, 5.26, 46.35], [-3.97, 3.65, 45.38], [-2.4, 4.59, 44.53], [-5.21, 4.27, 44.11], [-5.28, 6.03, 43.2], [-2.58, 2.96, 42.31], [-3.97, 5.38, 41.92], [-3.9, 3.61, 41.03], [-2.46, 4.63, 40.12], [-5.22, 4.28, 39.77], [-5.29, 6.04, 38.86], [-2.59, 2.96, 37.96], [-3.97, 5.38, 37.6], [-3.89, 3.61, 36.69], [-2.44, 4.62, 35.77], [-5.2, 4.26, 35.43], [-5.37, 6.04, 34.57], [-2.37, 2.84, 33.51], [0.4, 3.19, 46.35], [0.18, 1.57, 45.38], [-6.55, 6.66, 44.53], [-1.06, 2.19, 44.11], [-1.13, 3.96, 43.2], [-6.73, 5.03, 42.31], [0.18, 3.3, 41.92], [0.25, 1.54, 41.03], [-6.61, 6.7, 40.12], [-1.08, 2.21, 39.77], [-1.15, 3.97, 38.87], [-6.74, 5.05, 37.96], [0.16, 3.33, 37.59], [0.23, 1.55, 36.7], [-6.65, 6.72, 35.75], [-1.07, 2.2, 35.39], [-1.17, 4.01, 34.52], [-6.47, 4.86, 33.43], [-0.98, 10.79, 46.35], [-1.21, 9.17, 45.38], [0.36, 10.12, 44.53], [-2.44, 9.79, 44.11], [-2.51, 11.56, 43.2], [0.18, 8.48, 42.31], [-1.2, 10.9, 41.92], [-1.14, 9.14, 41.03], [0.3, 10.16, 40.12], [-2.46, 9.81, 39.77], [-2.52, 11.57, 38.87], [0.16, 8.49, 37.97], [-1.21, 10.91, 37.59], [-1.14, 9.15, 36.7], [0.3, 10.16, 35.75], [-2.45, 9.79, 35.38], [-2.57, 11.6, 34.59], [0.84, 8.22, 33.27], [3.16, 8.72, 46.35], [2.94, 7.1, 45.38], [-3.78, 12.19, 44.53], [1.7, 7.72, 44.11], [1.63, 9.48, 43.2], [-3.97, 10.56, 42.31], [2.94, 8.83, 41.92], [3.01, 7.07, 41.03], [-3.84, 12.23, 40.12], [1.69, 7.73, 39.77], [1.62, 9.5, 38.87], [-3.96, 10.56, 37.98], [2.94, 8.84, 37.61], [3.02, 7.06, 36.73], [-3.86, 12.23, 35.78], [1.73, 7.72, 35.48], [1.59, 9.47, 34.58], [-3.77, 10.45, 33.45], [-2.37, 8.03, 46.35], [-2.59, 6.41, 45.38], [-1.02, 7.35, 44.53], [-3.83, 7.03, 44.11], [-3.89, 8.79, 43.2], [-1.2, 5.72, 42.31], [-2.59, 8.14, 41.92], [-2.52, 6.38, 41.03], [-1.08, 7.4, 40.12], [-3.84, 7.04, 39.77], [-3.91, 8.8, 38.87], [-1.21, 5.74, 37.96], [-2.61, 8.15, 37.59], [-2.53, 6.37, 36.68], [-1.1, 7.4, 35.77], [-3.83, 7.02, 35.38], [-3.97, 8.81, 34.53], [-1.0, 5.7, 33.51], [1.78, 5.96, 46.35], [1.56, 4.34, 45.38], [-5.17, 9.43, 44.53], [0.32, 4.96, 44.11], [0.25, 6.72, 43.2], [-5.35, 7.79, 42.31], [1.56, 6.07, 41.92], [1.63, 4.3, 41.03], [-5.22, 9.47, 40.12], [0.31, 4.97, 39.77], [0.23, 6.73, 38.87], [-5.37, 7.8, 37.96], [1.56, 6.07, 37.62], [1.62, 4.33, 36.68], [-5.21, 9.46, 35.78], [0.33, 5.01, 35.38], [0.23, 6.83, 34.57], [-5.24, 7.69, 33.49]], "largest_force_eV_per_A": 0.067}, "notes_on_the_results": {"warnings": ["Alone, the slab of Ba₂ZnN₂ has states deep in its gap, as a face that isn't fully reconstructed does. Its bare levels, the dipole and the work may therefore be far from a real surface's, and so may the line-up where the crystals hardly bond.", "The Fermi level has reached r²SCAN's own valence band, whose carriers hold it back, so the barriers are less sure. The edges are read just behind the relaxed atoms."]}, "run_times": ["structure search with the learned potential PET-MAD and D3 (208 atoms): 479 s on 16 vCPUs (AMD EPYC).", "r²SCAN+rVV10 potentials and edges of a bulk crystal in our DFT code (5 atoms): 5 s on 16 vCPUs (AMD EPYC).", "HSE06 band edges of a bulk crystal in our DFT code (5 atoms): 9 s on 16 vCPUs (Intel Xeon).", "r²SCAN+rVV10 relaxation of a slab in our DFT code, 3 runs (100 to 208 atoms): 658 to 4,313 s each on 16 vCPUs (AMD EPYC).", "r²SCAN+rVV10 single point of a slab in our DFT code (208 atoms): 1,764 s on 60 vCPUs (AMD EPYC).", "r²SCAN+rVV10 single point of a slab in our DFT code (100 atoms): 620 s on 16 vCPUs (AMD EPYC).", "r²SCAN+rVV10 relaxation of a slab in our DFT code (108 atoms): 127 s on 16 vCPUs (Intel Xeon).", "r²SCAN+rVV10 single point of a slab in our DFT code (108 atoms): 132 s on 16 vCPUs (AMD EPYC)."]}